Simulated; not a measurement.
{"title": "Diffusion of I through Mo₃Si, as an interstitial", "series": ["I in silicides, between the sites", "Light impurities in Mo₃Si, between the sites"], "method": "Plane-wave PAW DFT in VASP 6.6.1, in a neutral periodic cell of the ideal crystal, of fixed size, with no spin–orbit coupling. The supercells have no spin, though PBEsol tested the guest's main structures for a moment. The learned potentials PET-MAD-S 1.6 and PET-OMat-S 1.0 proposed structures and shaped the optimiser's steps, and give none of the values. r²SCAN relaxed them with quicker settings: a coarse 2×2×2 k-mesh, a smearing of 0.2 eV, a cutoff of 400 eV, and softer PAW datasets, some with fewer semicore shells. Those also gave the guest's force constants, by central differences with the host held still. Its final energies are single points at 500 eV, with the recommended or harder datasets, on a 4×4×4 mesh in the coarse mesh's density (Harris's energy), extrapolated from a smearing of 0.1 eV to none. For those each structure was given any symmetry that it had within 0.1 Å, and stretched to those datasets' lattice, which was relaxed at 800 eV. r²SCAN+rVV10, PBEsol and RPBE gave single points at those structures on the coarse mesh, stretched to each one's own lattice (for r²SCAN+rVV10 only to first order, by the pressure), and take r²SCAN's correction for the mesh and its force constants. Each relaxed its own gases and elements.", "search": "Between them the potentials found 34 forms and tried 202 paths. r²SCAN's runs on those that could matter numbered 44 for single points, 3 for relaxations and 4 for searches for saddles. Each new saddle that converged was followed down to its ends. Twenty random cases were searched again, harder and from another seed but with the same potentials. They gave no path that was over 0.02 eV (1%) lower. The guest may push out a host atom that stays near, but the crystal has no other defect. In a real film, grain boundaries are often much faster than the lattice.", "definitions": "A migration barrier is the highest saddle of the lowest path found on which the guest can travel without end in those directions, over its lowest form. Directions are on the conventional cell's three axes. The diffusivity is a lone interstitial's, from harmonic transition-state theory for each hop found, summed over the crystal's network of them. It counts only the guest's own vibrations, and leaves out the host's, tunnelling, recrossing, expansion, melting and changes of phase. The theory fails where a barrier is under a few kT, and an error of 0.1 eV is 0.75 decades at 400 °C. The activation energy and D₀ are those of the tangent to ln D against 1/kT. The permeability is the interstitials' steady flux times a film's thickness, with 1 bar of each named gas on one side and no guest on the other. It assumes a dilute solution, surfaces in equilibrium with the gases, and that no compound of the guest forms, so under a reactive gas it's only a coefficient, to be scaled down to the guest's real activity. A relaxation volume is the defect's swelling of the crystal at a fixed shape: the rise in the cell's pressure times its volume, over the bulk modulus for an even scaling of the perfect crystal. A free crystal's can differ much where the crystal is anisotropic or its atoms shift under pressure, and a small one even in sign. The strain energy is roughly what the even swelling would release, and hasn't been taken off.", "known_errors": "We found no sound measurement for this sort of guest and host, so these values are unchecked. In tests, a still finer mesh moved barriers by up to 0.04 eV (3%) in eight cases, harder datasets at 600 eV by up to 0.01 eV (1%) in six, and a self-consistent density by as much in five. The fine mesh's own correction can be 0.2 eV (about 10%), so the path that the coarse one chose may not be quite the lowest. The cell's size wasn't tested. Relaxation volumes come from the coarse mesh, and were up to 12% off for five interstitials, and probably about 20% for copper's vacancy, though one doubtful test gave 50%. A hop that seemed to lie well under the highest had only one single point, which can miss its top.", "doubts": ["Some of these results are doubtful; see the notes after them."], "host": {"name": "Mo₃Si", "structure": "Cr₃Si type (A15)", "space_group": "Pm-3n (223)", "r²SCAN lattice constants, Å": [4.89, 4.89, 4.89], "r²SCAN bulk modulus, under a uniform stretch with no relaxation, GPa": 265, "supercell": "128 sites, about 14 Å or more from their images", "formation energy, eV per atom": {"r²SCAN": -0.33, "r²SCAN+rVV10": -0.34, "PBEsol": -0.37, "RPBE": -0.31}, "r²SCAN mean Bader charges, e": {"Mo": 0.2, "Si": -0.61}}, "traps": "In r²SCAN, the Mo vacancy binds this guest by 7.34 eV. That vacancy isn't a plain one: with the guest a host atom takes another element's site. In r²SCAN, the Si vacancy binds this guest by 9.34 eV. With vacancies in equilibrium, r²SCAN has at most about 10^-41 of the guests as interstitials at 400 °C. So a measured diffusivity would be that much lower, unless the guest moves faster with vacancies, which wasn't calculated. Such traps lower the effective diffusivity, but not the steady permeation by interstitials.", "values": {"migration barrier in all three dimensions, eV": {"static": {"r²SCAN": 2.05, "r²SCAN+rVV10": 2.1, "PBEsol": 2.0, "RPBE": 1.87}, "with zero-point energies": {"r²SCAN": 2.05, "r²SCAN+rVV10": 2.09, "PBEsol": 2.0, "RPBE": 1.87}}, "agreement": "r²SCAN, r²SCAN+rVV10, PBEsol and RPBE put the lowest static barrier from 1.87 to 2.10 eV, a spread of 11% of r²SCAN's value.", "diffusivity": {"log₁₀ D, with D in m²/s": {"100 °C": {"r²SCAN": -35.5, "r²SCAN+rVV10": -36.1, "PBEsol": -34.9, "RPBE": -33.1}, "400 °C": {"r²SCAN": -23.1, "r²SCAN+rVV10": -23.5, "PBEsol": -22.9, "RPBE": -21.9}, "800 °C": {"r²SCAN": -17.4, "r²SCAN+rVV10": -17.7, "PBEsol": -17.3, "RPBE": -16.7}}, "activation energy at 400 °C, eV": {"r²SCAN": 2.05, "r²SCAN+rVV10": 2.09, "PBEsol": 2.0, "RPBE": 1.87}, "log₁₀ D₀ at 400 °C, with D₀ in m²/s": {"r²SCAN": -7.8, "r²SCAN+rVV10": -7.8, "PBEsol": -7.9, "RPBE": -7.9}}, "log₁₀ of the permeability, in atoms m⁻¹ s⁻¹": {"under I₂": {"100 °C": {"r²SCAN": -160.6, "r²SCAN+rVV10": -159.0, "PBEsol": -149.9, "RPBE": -152.2}, "400 °C": {"r²SCAN": -81.5, "r²SCAN+rVV10": -80.6, "PBEsol": -75.6, "RPBE": -76.8}, "800 °C": {"r²SCAN": -44.7, "r²SCAN+rVV10": -44.2, "PBEsol": -41.0, "RPBE": -41.8}}, "under HI and H₂": {"100 °C": {"r²SCAN": -162.3, "r²SCAN+rVV10": -160.5, "PBEsol": -151.7, "RPBE": -153.4}, "400 °C": {"r²SCAN": -82.6, "r²SCAN+rVV10": -81.7, "PBEsol": -76.8, "RPBE": -77.7}, "800 °C": {"r²SCAN": -45.6, "r²SCAN+rVV10": -45.0, "PBEsol": -41.9, "RPBE": -42.5}}}}, "the lowest form, in r²SCAN": {"form": "The guest is on a site of Si, 0.14 Å from its centre. Site with no atom of its own within 0.7 Å: Mo (2.8 Å from the guest). An atom of Mo (2.6 Å from the guest) lies off the sites, or shares one. An atom of Si (3.4 Å from the guest) lies off the sites, or shares one.", "guest's nearest atoms' distances, Å": {"Mo": [2.61, 2.71, 2.72, 2.73, 2.81, 2.82, 2.82, 2.82, 2.84, 2.86, 3.13, 3.15], "Si": [3.39]}, "guest's Bader charge, e": -0.68, "guest's Bader volume, Å³": 19.6, "quanta of the guest's vibrations, meV": [19, 19, 25], "relaxation volume, Å³": 29.3, "strain energy of the fixed cell, eV": 0.38, "atoms around the guest (x y z from it, Å)": "Mo -1.72 1.27 1.50; Mo -0.09 -1.16 -2.45; Mo 1.16 -2.46 0.08; Mo 2.46 0.09 -1.16; Mo 1.11 2.58 0.09; Mo 2.47 0.09 1.36; Mo -2.62 0.13 -1.04; Mo -0.07 1.37 -2.47; Mo -1.34 -2.50 0.06; Mo -0.04 -1.16 2.62; Mo 0.29 1.27 2.85; Mo -1.32 2.85 -0.28; Si -3.08 -0.58 1.29"}, "the highest saddle for travel in all three dimensions, in r²SCAN": {"on a hop in which": "an atom of Mo moves 1.07 Å", "form": "The guest lies 1.31 Å from the nearest site, which is one of Mo. Sites with no atom of their own within 0.7 Å: Mo (1.3 Å from the guest), Si (1.6 Å from the guest). An atom of Si (2.3 Å from the guest) lies off the sites, or shares one. An atom of Mo (2.4 Å from the guest) lies off the sites, or shares one.", "guest's nearest atoms' distances, Å": {"Si": [2.35, 3.04], "Mo": [2.37, 2.47, 2.58, 2.6, 2.67, 2.91, 2.93]}, "guest's Bader charge, e": -0.71, "guest's Bader volume, Å³": 18.6, "quanta of the guest's vibrations, meV": [20, 26, 34], "relaxation volume, Å³": 34.0, "strain energy of the fixed cell, eV": 0.51, "atoms around the guest (x y z from it, Å)": "Si -1.75 0.37 -1.52; Mo 2.29 0.54 0.25; Mo -1.39 -1.11 1.72; Mo -1.33 1.51 1.62; Mo 0.04 -2.38 -1.05; Mo 1.36 0.24 -2.28; Mo 0.04 2.73 -1.03; Mo 1.25 0.23 2.63; Si 1.33 -2.29 1.48; Si 1.29 2.73 1.48; Mo -2.42 -2.22 -1.01; Mo 2.53 -2.20 -0.99"}, "path": {"about": "These hops can be repeated without end, with any steps between forms that differ by under 0.35 Å, which are taken to have no barrier and aren't listed. Energies here are r²SCAN's with the quicker settings, which can be 0.1 eV or more off, over form A, which is the lowest. A form with no energy wasn't fully relaxed in DFT, and its shape may be a learned potential's. A is in none of these hops, so the barrier includes their forms' height over it, and reaching them from A may cost more.", "forms": {"A": {"energy, eV": 0.0, "form": "The guest is on a site of Si, 0.14 Å from its centre. Site with no atom of its own within 0.7 Å: Mo (2.8 Å from the guest). An atom of Mo (2.6 Å from the guest) lies off the sites, or shares one. An atom of Si (3.4 Å from the guest) lies off the sites, or shares one.", "guest's nearest atoms' distances, Å": {"Mo": [2.61, 2.71, 2.72, 2.73, 2.81, 2.82, 2.82, 2.82, 2.84, 2.86, 3.13, 3.15], "Si": [3.39]}}, "B": {"energy, eV": null, "form": "The guest lies 0.8 Å from the nearest site, which is one of Mo. Site with no atom of its own within 0.7 Å: Mo (0.8 Å from the guest). An atom of Mo (2.4 Å from the guest) lies off the sites, or shares one.", "guest's nearest atoms' distances, Å": {"Mo": [2.44, 2.55, 2.56, 2.6, 2.61, 2.93, 3.0], "Si": [2.62, 2.66]}}, "C": {"energy, eV": null, "form": "The guest lies 1.72 Å from the nearest site, which is one of Mo. Site with no atom of its own within 0.7 Å: Mo (1.7 Å from the guest). An atom of Mo (2.4 Å from the guest) lies off the sites, or shares one.", "guest's nearest atoms' distances, Å": {"Mo": [2.43, 2.43, 2.43, 3.01, 3.01, 3.02, 3.02, 3.02, 3.03], "Si": [2.55, 2.56]}}, "D": {"energy, eV": null, "form": "The guest lies 0.88 Å from the nearest site, which is one of Mo. Site with no atom of its own within 0.7 Å: Mo (0.9 Å from the guest). An atom of Mo (2.5 Å from the guest) lies off the sites, or shares one.", "guest's nearest atoms' distances, Å": {"Mo": [2.46, 2.55, 2.6, 2.63, 2.64, 2.75, 3.19, 3.2], "Si": [2.53, 2.77]}}, "E": {"energy, eV": null, "form": "The guest lies 1.4 Å from the nearest site, which is one of Si. Sites with no atom of their own within 0.7 Å: Si (1.4 Å from the guest), Mo (1.4 Å from the guest). An atom of Si (2.3 Å from the guest) lies off the sites, or shares one. An atom of Mo (2.4 Å from the guest) lies off the sites, or shares one.", "guest's nearest atoms' distances, Å": {"Si": [2.31], "Mo": [2.37, 2.51, 2.53, 2.67, 2.69, 2.74]}}}, "hops": [{"from": "B", "to": "C", "in which": "an atom of Mo moves 0.93 Å and the guest moves 0.92 Å", "top, eV": 1.97}, {"from": "C", "to": "B", "in which": "an atom of Mo moves 0.93 Å and the guest moves 0.92 Å", "top, eV": 1.97}, {"from": "D", "to": "E", "in which": "an atom of Mo moves 1.07 Å", "top, eV": 2.06}, {"from": "E", "to": "D", "in which": "an atom of Mo moves 1.07 Å", "top, eV": 2.06}]}, "notes_on_the_results": {"doubts": ["In the lowest interstitial at least one of the host's atoms has left its own site, which may take a high barrier. The values assume that such an atom stays near, though it may go off altogether and leave the guest with a vacancy.", "The fixed cell holds 0.38 eV of strain with the lowest interstitial, and in a larger one its energy would probably be lower by half of that or more.", "The fixed cell holds 0.51 eV of strain with the highest saddle, and in a larger one its energy would probably be lower by half of that or more.", "At a limiting saddle it's mostly the host's atoms that move, so its prefactor assumes a quantum of 20 meV for them."]}, "run_times": ["a perfect crystal, relaxed in r²SCAN in VASP, 4 runs (1 to 8 atoms): 74 to 553 s each on 32 vCPUs (AMD EPYC, Intel Xeon).", "a perfect crystal, relaxed in PBEsol in VASP, 3 runs (1 to 8 atoms): 35 to 186 s each on 32 vCPUs (AMD EPYC).", "a perfect crystal, relaxed in RPBE in VASP, 3 runs (1 to 8 atoms): 33 to 226 s each on 32 vCPUs (AMD EPYC, Intel Xeon).", "a perfect crystal, relaxed in r²SCAN+rVV10 in VASP, 3 runs (1 to 8 atoms): 50 to 246 s each on 32 vCPUs (AMD EPYC).", "a reference gas, relaxed in r²SCAN in VASP, with its vibrations, 3 runs (2 atoms): 191 to 381 s each on 16 vCPUs (AMD EPYC, Intel Xeon).", "a reference gas, relaxed in PBEsol in VASP, with its vibrations, 3 runs (2 atoms): 65 to 195 s each on 16 vCPUs (AMD EPYC).", "a reference gas, relaxed in RPBE in VASP, with its vibrations, 3 runs (2 atoms): 65 to 102 s each on 16 vCPUs (AMD EPYC).", "a reference gas, relaxed in r²SCAN+rVV10 in VASP, with its vibrations, 3 runs (2 atoms): 435 to 550 s each on 16 vCPUs (AMD EPYC, Intel Xeon).", "single points in r²SCAN and r²SCAN+rVV10 in VASP, with Bader charges by critic2, and r²SCAN's levels on the fine mesh, 6 runs (128 to 129 atoms): 3,787 to 10,334 s each on 32 vCPUs (AMD EPYC, Intel Xeon).", "a PBEsol single point in VASP, on the coarse mesh, 6 runs (128 to 129 atoms): 1,285 to 1,551 s each on 16 vCPUs (AMD EPYC, Intel Xeon).", "a RPBE single point in VASP, on the coarse mesh, 6 runs (128 to 129 atoms): 1,518 to 1,912 s each on 16 vCPUs (AMD EPYC, Intel Xeon).", "a search for forms and paths with the learned potential PET-MAD-S 1.6, which only proposes structures (129 atoms): 4,662 s on 8 vCPUs (Intel Xeon).", "a search for forms and paths with the learned potential PET-OMat-S 1.0, which only proposes structures (129 atoms): 1,381 s on 8 vCPUs (Intel Xeon).", "the choice of the next runs, with any further paths from the learned potential PET-MAD-S 1.6, 15 runs: 3 to 58 s each on 4 vCPUs (AMD EPYC, Intel Xeon).", "a r²SCAN single point in VASP, to screen a proposed structure, 44 runs (129 atoms): 1,016 to 2,500 s each on 16 vCPUs (AMD EPYC, Intel Xeon).", "a r²SCAN relaxation in VASP, with the guest's force constants, 3 runs (129 atoms): 3,203 to 4,977 s each on 32 vCPUs (AMD EPYC, Intel Xeon).", "a r²SCAN search for a saddle in VASP, with the guest's force constants and a descent to its ends, 4 runs (129 atoms): 10,205 to 37,213 s each on 32 vCPUs (AMD EPYC, Intel Xeon).", "PBEsol single points in VASP, with and without spin, 2 runs (129 atoms): 3,310 to 3,330 s each on 16 vCPUs (AMD EPYC, Intel Xeon)."]}